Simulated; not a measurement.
{"material": "Fm-3m CsH(100) on R-3m SrZrN₂(10-14)", "family": "junctions of semiconductors and insulators", "design": {"substrate": "SrZrN2", "film": "CsH", "fit": 1}, "method": "One abrupt interface between two stoichiometric slabs in vacuum, at 0 K, with the film strained to the substrate. Indices are on the axes of each space group's standard setting. Each crystal was relaxed beforehand in r²SCAN+rVV10 in VASP. The learned potential PET-MAD ranked its faces and endings, and with D3 chose the arrangement, and but for magnetic metals and some other magnets set the film's thinning and inner displacements and each slab's far face, which DFT holds as they are. r²SCAN+rVV10 in our DFT code (PAW, 480 eV, dipole correction) relaxed up to 6 Å on each side of the interface, and the same atoms of each slab alone, for up to three pairs of endings. The values are those of the pair with the highest work of separation less the cost of its two cuts, which is the potential's less what the bare slabs gain in DFT. Band edges are those of the unstrained bulk crystals in HSE06, plus any spin–orbit shift from r²SCAN in VASP, lined up by the atoms' potentials in each slab's middle, and followed to the interface along any field there.", "check_against_measurements": {"summary": "The valence offsets were compared with published measurements on 103 pairs, whatever face was measured, and the conduction offsets on 40, many of them derived from measured gaps. They were 0.91 and 0.93 eV off (root mean square). Half of the valence offsets were within 0.38 eV, but 19 missed by over 1 eV, and the worst by 3.9 eV. Sorted afterwards, those with a face that is said to be made neutral by a partly filled plane, or with a warning of a field, did no better than predicting no change, and those with a gap of over 6 eV were about 1.2 eV off. The work and the dipole are unchecked. About a fifth of the library was added after this comparison: most of its magnets, ordered alloys and semimetals, every crystal of over 24 atoms, and those with Pr, Nd or a noble gas.", "properties": {"valence offset": {"bar": "missed, with a mean error in a change of 0.92 eV, against a bar of 0.35 and 1.76 for predicting no change", "least_change_taken_as_resolved": "0.95 eV"}, "conduction offset": {"bar": "missed, with a mean error in a change of 0.70 eV, against a bar of 0.35 and 1.42 for predicting no change", "least_change_taken_as_resolved": "0.95 eV"}}}, "known_limit": "Our DFT code often warns that a k-mesh, which is shifted off Γ, lacks the crystal's symmetry. For 107 bulk crystals with that warning, the HSE06 gaps were within 0.1 eV of VASP's. Its effect on the slabs is untested.", "warnings": ["Nothing tests how far the two crystals would react in time, or whether this interface could be grown. Other faces, endings or oxygen contents can give very different values."], "substrate": {"formula": "SrZrN2", "space_group": "R-3m", "lattice_lengths_A": [3.37, 3.37, 17.731], "face": "(10-14)", "cells_in_the_ending": 1, "outer_planes_before_relaxing": "SrZrN, N at 0.3 Å, SrZrN at 2.5 Å, N at 2.8 Å", "on_the_relaxed_bare_face": "each element's outermost atom lies at a depth of 0.0 Å for Sr, 0.2 Å for N and 0.4 Å for Zr", "hse06_gap_eV": 1.15, "r2scan_rvv10_gap_without_spin_orbit_coupling_eV": 0.6, "spin_orbit_coupling_included": true, "bare_ionisation_energy_eV": 3.51, "bare_electron_affinity_eV": 2.36}, "film": {"formula": "CsH", "space_group": "Fm-3m", "lattice_lengths_A": [6.315, 6.315, 6.315], "face": "(100)", "cells_in_the_ending": 1, "outer_planes_before_relaxing": "CsH, CsH at 3.2 Å", "on_the_relaxed_bare_face": "each element's outermost atom lies at a depth of 0.0 Å for Cs and 0.1 Å for H", "note": "The lattice lengths are the unstrained crystal's, and the bare levels the strained film's.", "hse06_gap_eV": 3.22, "r2scan_rvv10_gap_without_spin_orbit_coupling_eV": 2.56, "spin_orbit_coupling_included": true, "bare_ionisation_energy_eV": 3.51, "bare_electron_affinity_eV": 0.29}, "fit": "5 cells of CsH(100) on 4 of SrZrN₂(10-14), with [031] along [4-40-1], in 95.4 Å² and 220 atoms; the film is strained by +0.2% and −4.5% in the plane and +0.2% along its normal", "values": {"valence_offset_eV": -1.58, "conduction_offset_eV": 0.49, "work_of_separation_J_per_m2": 0.4, "shortest_distance_across_A": 2.39, "interface_dipole_eV": -1.58, "alignment": "straddling (type I), with the lower conduction edge in SrZrN₂ and the higher valence edge in SrZrN₂"}, "standard_errors": {}, "definitions": {"valence_offset_eV": "The film's valence edge less the substrate's.", "conduction_offset_eV": "The film's conduction edge less the substrate's.", "work_of_separation_J_per_m2": "The energy to part the interface into two relaxed slabs, with the film still strained.", "shortest_distance_across_A": "The shortest distance between an atom of the substrate and one of the film.", "interface_dipole_eV": "How far joining raises the film's levels against the substrate's, from where a common vacuum level puts them."}, "search": ["the learned potential PET-MAD, with D3's dispersion, relaxed 32 placings, and has a work of separation of 0.47 J/m² for this one", "SrZrN₂ ends, before relaxing and in one cell of its face, in SrZrN, N at 0.3 Å, SrZrN at 2.5 Å, N at 2.8 Å", "CsH ends, before relaxing and in one cell of its face, in CsH, CsH at 3.2 Å"], "other_endings": [], "bonding": "shortest distance across 2.39 Å (H–Zr, the film's atom first); contacts within 1.17 times their covalent radii and 0.7 Å of both atoms' shortest: H–Zr 1.0 per nm² at 2.39 Å, Cs–N 3.1 per nm² at 3.15–3.47 Å, Cs–Zr 3.1 per nm² at 3.33–3.60 Å, Cs–Sr 2.1 per nm² at 3.65–3.78 Å", "structure": {"cell_A": [[6.739, 7.076, 0.0], [-6.739, 7.076, 0.0], [0.0, 0.0, 56.0]], "symbols": "N Sr Zr N N Sr Zr N N Sr Zr N N Sr Zr N N Sr Zr N N Sr Zr N N Sr Zr N N Sr Zr N N Sr Zr N N Sr Zr N N Sr Zr N N Sr Zr N N Sr Zr N N Sr Zr N N Sr Zr N N Sr Zr N N Sr Zr N N Sr Zr N N Sr Zr N N Sr Zr N N Sr Zr N N Sr Zr N N Sr Zr N N Sr Zr N N Sr Zr N N Sr Zr N N Sr Zr N N Sr Zr N N Sr Zr N N Sr Zr N N Sr Zr N N Sr Zr N N Sr Zr N N Sr Zr N N Sr Zr N N Sr Zr N N Sr Zr N N Sr Zr N N Sr Zr N N Sr Zr N Cs H Cs H Cs H Cs H Cs H Cs H Cs H Cs H Cs H Cs H Cs H Cs H Cs H Cs H Cs H Cs H Cs H Cs H Cs H Cs H Cs H Cs H Cs H Cs H Cs H Cs H Cs H Cs H Cs H Cs H", "substrate_atoms": 160, "positions_from_the_learned_potential_A": [[-0.01, 8.83, 7.58], [5.05, 6.74, 7.35], [-1.68, 10.27, 7.79], [-0.01, 11.84, 7.79], [-1.69, 10.39, 9.87], [0.0, 8.35, 10.03], [-0.0, 12.0, 9.99], [5.05, 6.38, 10.15], [-0.0, 12.01, 12.28], [-1.68, 10.0, 12.44], [5.05, 6.46, 12.44], [-0.0, 7.98, 12.6], [5.05, 6.54, 14.72], [-0.0, 11.6, 14.88], [-0.0, 8.06, 14.88], [-1.68, 9.59, 15.04], [-0.0, 8.14, 17.16], [5.05, 6.13, 17.32], [-1.68, 9.67, 17.32], [-0.0, 11.19, 17.48], [-1.68, 9.75, 19.59], [-0.0, 7.73, 19.75], [-0.0, 11.27, 19.75], [5.05, 5.72, 19.92], [-0.0, 11.35, 22.03], [-1.68, 9.34, 22.19], [5.05, 5.8, 22.19], [-0.0, 7.32, 22.35], [5.05, 5.88, 24.47], [-0.0, 10.94, 24.63], [-0.0, 7.4, 24.63], [-1.68, 8.93, 24.79], [-0.03, 7.48, 26.89], [5.07, 5.56, 27.07], [-1.67, 8.92, 27.05], [0.01, 10.58, 27.2], [-1.68, 9.13, 29.26], [-3.3, 7.21, 29.81], [3.37, 3.59, 29.17], [-1.72, 12.12, 29.53], [-3.38, 8.83, 7.58], [1.68, 6.74, 7.35], [1.69, 3.19, 7.79], [3.36, 4.77, 7.79], [1.68, 3.31, 9.87], [-3.37, 8.35, 10.03], [3.37, 4.92, 9.99], [1.68, 6.38, 10.15], [3.37, 4.93, 12.28], [1.68, 2.92, 12.44], [1.68, 6.46, 12.44], [-3.37, 7.98, 12.6], [1.68, 6.54, 14.72], [3.37, 4.52, 14.88], [-3.37, 8.06, 14.88], [1.68, 2.51, 15.04], [-3.37, 8.14, 17.16], [1.68, 6.13, 17.32], [1.68, 2.59, 17.32], [3.37, 4.11, 17.48], [1.68, 2.67, 19.59], [-3.37, 7.73, 19.75], [3.37, 4.2, 19.75], [1.68, 5.72, 19.92], [3.37, 4.28, 22.03], [1.68, 2.26, 22.19], [1.68, 5.8, 22.19], [-3.37, 7.32, 22.35], [1.68, 5.88, 24.47], [3.37, 3.87, 24.63], [-3.37, 7.4, 24.63], [1.68, 1.85, 24.79], [-3.35, 7.48, 26.9], [1.67, 5.54, 27.05], [1.67, 1.84, 27.05], [-3.36, 10.57, 27.14], [1.72, 2.02, 29.23], [0.03, 0.1, 29.88], [0.05, 3.54, 29.23], [1.65, 4.98, 29.5], [3.36, 8.83, 7.58], [-5.05, 6.74, 7.35], [1.69, 10.27, 7.79], [-3.38, 4.77, 7.79], [1.68, 10.39, 9.87], [3.37, 8.35, 10.03], [-3.37, 4.92, 9.99], [-5.06, 6.38, 10.15], [-3.37, 4.93, 12.28], [1.68, 10.0, 12.44], [-5.05, 6.46, 12.44], [3.37, 7.98, 12.6], [-5.05, 6.54, 14.72], [-3.37, 4.52, 14.88], [3.37, 8.06, 14.88], [1.68, 9.59, 15.04], [3.37, 8.14, 17.16], [-5.05, 6.13, 17.32], [1.68, 9.67, 17.32], [-3.37, 4.11, 17.48], [1.68, 9.75, 19.59], [3.37, 7.73, 19.75], [-3.37, 4.2, 19.75], [-5.05, 5.72, 19.92], [-3.37, 4.28, 22.03], [1.68, 9.34, 22.19], [-5.05, 5.8, 22.19], [3.37, 7.32, 22.35], [-5.05, 5.88, 24.47], [-3.37, 3.87, 24.63], [3.37, 7.4, 24.63], [1.68, 8.93, 24.79], [3.36, 7.49, 26.92], [-5.02, 5.51, 27.12], [1.72, 8.98, 27.13], [3.37, 10.51, 27.24], [1.6, 9.08, 29.28], [-0.01, 7.11, 29.88], [-0.03, 10.67, 29.25], [1.7, 12.1, 29.62], [-0.01, 1.75, 7.58], [-1.68, 6.74, 7.35], [-1.68, 3.19, 7.79], [-0.01, 4.77, 7.79], [-1.69, 3.31, 9.87], [0.0, 1.27, 10.03], [-0.0, 4.92, 9.99], [-1.69, 6.38, 10.15], [-0.0, 4.93, 12.28], [-1.68, 2.92, 12.44], [-1.68, 6.46, 12.44], [-0.0, 0.91, 12.6], [-1.68, 6.54, 14.72], [-0.0, 4.52, 14.88], [-0.0, 0.99, 14.88], [-1.68, 2.51, 15.04], [-0.0, 1.07, 17.16], [-1.68, 6.13, 17.32], [-1.68, 2.59, 17.32], [-0.0, 4.11, 17.48], [-1.68, 2.67, 19.59], [-0.0, 0.66, 19.75], [-0.0, 4.2, 19.75], [-1.68, 5.72, 19.92], [-0.0, 4.28, 22.03], [-1.68, 2.26, 22.19], [-1.68, 5.8, 22.19], [-0.0, 0.25, 22.35], [-1.68, 5.88, 24.47], [-0.0, 3.87, 24.63], [-0.0, 0.33, 24.63], [-1.68, 1.85, 24.79], [0.03, 0.4, 26.89], [-1.7, 5.5, 27.1], [-1.74, 1.89, 27.13], [-0.0, 3.47, 27.18], [-1.66, 1.96, 29.29], [3.29, 7.1, 29.81], [-3.35, 3.6, 29.49], [-1.69, 4.99, 29.57], [-0.68, 11.82, 48.65], [-4.72, 6.16, 48.58], [4.72, 7.59, 45.49], [-0.68, 11.82, 45.5], [-0.68, 11.83, 42.32], [4.71, 7.58, 42.32], [4.71, 7.58, 39.15], [-0.68, 11.83, 39.15], [-0.7, 11.83, 36.16], [4.64, 7.64, 36.04], [4.61, 7.81, 33.13], [-0.83, 12.16, 33.26], [3.36, 10.41, 48.65], [-0.68, 4.74, 48.58], [-4.71, 6.17, 45.49], [3.36, 10.41, 45.5], [3.37, 10.41, 42.32], [-4.72, 6.17, 42.32], [-4.72, 6.17, 39.15], [3.37, 10.41, 39.15], [3.37, 10.42, 36.25], [-4.64, 6.11, 35.97], [-4.63, 5.76, 32.93], [3.39, 10.28, 31.73], [-2.03, 7.58, 48.65], [0.67, 8.99, 48.58], [-3.36, 10.42, 45.49], [-2.03, 7.58, 45.5], [-2.03, 7.58, 42.32], [-3.37, 10.41, 42.32], [-3.37, 10.41, 39.15], [-2.03, 7.58, 39.15], [-1.97, 7.6, 35.94], [-3.41, 10.39, 35.7], [3.36, 3.56, 32.57], [-1.89, 7.36, 32.08], [2.02, 6.16, 48.65], [4.71, 7.57, 48.58], [0.68, 9.0, 45.49], [2.01, 6.16, 45.5], [2.02, 6.17, 42.32], [0.67, 9.0, 42.32], [0.67, 9.0, 39.15], [2.02, 6.17, 39.15], [2.0, 6.14, 36.01], [0.74, 8.99, 35.76], [0.55, 9.42, 32.66], [1.85, 6.8, 32.08], [0.67, 1.92, 48.65], [-3.38, 10.4, 48.58], [-0.67, 4.76, 45.49], [0.66, 1.92, 45.5], [0.67, 1.92, 42.32], [-0.68, 4.75, 42.32], [-0.68, 4.75, 39.15], [0.67, 1.92, 39.15], [0.72, 1.8, 35.95], [-0.69, 4.67, 35.73], [-0.65, 4.56, 32.58], [0.66, 1.24, 32.33]], "relaxed_positions_A": [[-0.01, 8.83, 7.58], [5.05, 6.74, 7.35], [-1.68, 10.27, 7.79], [-0.01, 11.84, 7.79], [-1.69, 10.39, 9.87], [0.0, 8.35, 10.03], [-0.0, 12.0, 9.99], [5.05, 6.38, 10.15], [0.0, 12.01, 12.28], [-1.68, 10.0, 12.44], [5.05, 6.46, 12.44], [0.0, 7.98, 12.6], [5.05, 6.54, 14.72], [0.0, 11.6, 14.88], [0.0, 8.06, 14.88], [-1.68, 9.59, 15.04], [0.0, 8.14, 17.16], [5.05, 6.13, 17.32], [-1.68, 9.67, 17.32], [0.0, 11.19, 17.48], [-1.68, 9.75, 19.59], [0.0, 7.73, 19.75], [0.0, 11.27, 19.75], [5.05, 5.72, 19.92], [0.0, 11.35, 22.03], [-1.68, 9.34, 22.19], [5.05, 5.8, 22.19], [0.0, 7.32, 22.35], [5.05, 5.88, 24.47], [0.0, 10.94, 24.63], [0.0, 7.4, 24.63], [-1.68, 8.93, 24.79], [-0.02, 7.49, 26.92], [5.07, 5.56, 27.06], [-1.67, 8.93, 27.05], [0.02, 10.58, 27.21], [-1.68, 9.14, 29.27], [-3.3, 7.22, 29.8], [3.37, 3.6, 29.18], [-1.73, 12.12, 29.54], [-3.38, 8.83, 7.58], [1.68, 6.74, 7.35], [1.69, 3.19, 7.79], [3.36, 4.77, 7.79], [1.68, 3.31, 9.87], [-3.37, 8.35, 10.03], [3.37, 4.92, 9.99], [1.68, 6.38, 10.15], [3.37, 4.93, 12.28], [1.68, 2.92, 12.44], [1.68, 6.46, 12.44], [-3.37, 7.98, 12.6], [1.68, 6.54, 14.72], [3.37, 4.52, 14.88], [-3.37, 8.06, 14.88], [1.68, 2.51, 15.04], [-3.37, 8.14, 17.16], [1.68, 6.13, 17.32], [1.68, 2.59, 17.32], [3.37, 4.11, 17.48], [1.68, 2.67, 19.59], [-3.37, 7.73, 19.75], [3.37, 4.2, 19.75], [1.68, 5.72, 19.92], [3.37, 4.28, 22.03], [1.68, 2.26, 22.19], [1.68, 5.8, 22.19], [-3.37, 7.32, 22.35], [1.68, 5.88, 24.47], [3.37, 3.87, 24.63], [-3.37, 7.4, 24.63], [1.68, 1.85, 24.79], [-3.35, 7.5, 26.92], [1.67, 5.55, 27.05], [1.67, 1.84, 27.05], [-3.36, 10.58, 27.15], [1.72, 2.03, 29.24], [0.02, 0.11, 29.8], [0.04, 3.54, 29.23], [1.65, 4.98, 29.5], [3.36, 8.83, 7.58], [-5.05, 6.74, 7.35], [1.69, 10.27, 7.79], [-3.38, 4.77, 7.79], [1.68, 10.39, 9.87], [3.37, 8.35, 10.03], [-3.37, 4.92, 9.99], [-5.06, 6.38, 10.15], [-3.37, 4.93, 12.28], [1.68, 10.0, 12.44], [-5.05, 6.46, 12.44], [3.37, 7.98, 12.6], [-5.05, 6.54, 14.72], [-3.37, 4.52, 14.88], [3.37, 8.06, 14.88], [1.68, 9.59, 15.04], [3.37, 8.14, 17.16], [-5.05, 6.13, 17.32], [1.68, 9.67, 17.32], [-3.37, 4.11, 17.48], [1.68, 9.75, 19.59], [3.37, 7.73, 19.75], [-3.37, 4.2, 19.75], [-5.05, 5.72, 19.92], [-3.37, 4.28, 22.03], [1.68, 9.34, 22.19], [-5.05, 5.8, 22.19], [3.37, 7.32, 22.35], [-5.05, 5.88, 24.47], [-3.37, 3.87, 24.63], [3.37, 7.4, 24.63], [1.68, 8.93, 24.79], [3.36, 7.5, 26.94], [-5.02, 5.52, 27.12], [1.71, 8.97, 27.13], [3.37, 10.52, 27.26], [1.61, 9.09, 29.3], [-0.01, 7.12, 29.8], [-0.02, 10.68, 29.26], [1.69, 12.1, 29.63], [-0.01, 1.75, 7.58], [-1.68, 6.74, 7.35], [-1.68, 3.19, 7.79], [-0.01, 4.77, 7.79], [-1.69, 3.31, 9.87], [0.0, 1.27, 10.03], [-0.0, 4.92, 9.99], [-1.69, 6.38, 10.15], [0.0, 4.93, 12.28], [-1.68, 2.92, 12.44], [-1.68, 6.46, 12.44], [0.0, 0.91, 12.6], [-1.68, 6.54, 14.72], [0.0, 4.52, 14.88], [0.0, 0.99, 14.88], [-1.68, 2.51, 15.04], [0.0, 1.07, 17.16], [-1.68, 6.13, 17.32], [-1.68, 2.59, 17.32], [0.0, 4.11, 17.48], [-1.68, 2.67, 19.59], [0.0, 0.66, 19.75], [0.0, 4.2, 19.75], [-1.68, 5.72, 19.92], [0.0, 4.28, 22.03], [-1.68, 2.26, 22.19], [-1.68, 5.8, 22.19], [0.0, 0.25, 22.35], [-1.68, 5.88, 24.47], [0.0, 3.87, 24.63], [0.0, 0.33, 24.63], [-1.68, 1.85, 24.79], [0.02, 0.41, 26.91], [-1.7, 5.51, 27.1], [-1.73, 1.88, 27.12], [-0.01, 3.47, 27.19], [-1.66, 1.98, 29.3], [3.29, 7.11, 29.79], [-3.35, 3.59, 29.46], [-1.69, 4.99, 29.58], [-0.68, 11.81, 48.56], [-4.72, 6.15, 48.5], [4.72, 7.58, 45.41], [-0.68, 11.81, 45.42], [-0.68, 11.82, 42.23], [4.71, 7.57, 42.23], [4.71, 7.57, 39.07], [-0.68, 11.82, 39.07], [-0.7, 11.83, 36.1], [4.66, 7.64, 36.04], [4.68, 7.76, 33.05], [-0.81, 12.09, 33.27], [3.36, 10.4, 48.56], [-0.68, 4.73, 48.5], [-4.71, 6.16, 45.41], [3.36, 10.4, 45.42], [3.37, 10.4, 42.23], [-4.72, 6.15, 42.23], [-4.72, 6.15, 39.07], [3.37, 10.4, 39.07], [3.37, 10.42, 36.06], [-4.63, 6.11, 36.01], [-4.65, 5.74, 32.83], [3.39, 10.28, 31.82], [-2.03, 7.57, 48.56], [0.67, 8.98, 48.5], [-3.36, 10.41, 45.41], [-2.03, 7.57, 45.42], [-2.03, 7.57, 42.23], [-3.37, 10.4, 42.23], [-3.37, 10.4, 39.07], [-2.03, 7.57, 39.07], [-1.99, 7.6, 35.66], [-3.41, 10.4, 35.81], [3.35, 3.58, 32.51], [-1.96, 7.41, 32.23], [2.02, 6.15, 48.56], [4.71, 7.56, 48.5], [0.68, 8.99, 45.41], [2.01, 6.15, 45.42], [2.02, 6.15, 42.23], [0.67, 8.98, 42.23], [0.67, 8.98, 39.07], [2.02, 6.15, 39.07], [1.99, 6.15, 35.77], [0.71, 9.0, 35.85], [0.54, 9.42, 32.59], [1.91, 6.74, 32.3], [0.67, 1.91, 48.56], [-3.38, 10.39, 48.5], [-0.67, 4.75, 45.41], [0.66, 1.91, 45.42], [0.67, 1.91, 42.23], [-0.68, 4.74, 42.23], [-0.68, 4.74, 39.07], [0.67, 1.91, 39.07], [0.73, 1.79, 35.79], [-0.69, 4.69, 35.8], [-0.63, 4.55, 32.51], [0.75, 1.38, 32.54]], "largest_force_eV_per_A": 0.025}, "run_times": ["structure search with the learned potential PET-MAD and D3 (220 atoms): 692 s on 16 vCPUs (AMD EPYC).", "r²SCAN+rVV10 potentials and edges of a bulk crystal in our DFT code, 2 runs (2 to 4 atoms): 3 to 5 s each on 16 vCPUs (AMD EPYC).", "HSE06 band edges of a bulk crystal in our DFT code, 2 runs (2 to 4 atoms): 4 to 13 s each on 16 vCPUs (AMD EPYC).", "r²SCAN+rVV10 relaxation of a slab in our DFT code (220 atoms): 2,646 s on 16 vCPUs (AMD EPYC).", "r²SCAN+rVV10 single point of a slab in our DFT code, 3 runs (60 to 220 atoms): 27 to 203 s each on 16 vCPUs (AMD EPYC, Intel Xeon).", "r²SCAN+rVV10 relaxation of a slab in our DFT code, 2 runs (60 to 160 atoms): 21 to 130 s each on 16 vCPUs (AMD EPYC)."]}